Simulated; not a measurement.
{"formula": "Mg4MnSe5", "space_group": "Cm", "property": "magnetic ground state among collinear orders", "method": {"name": "r²SCAN+rVV10", "program": "dft", "known_error": "On insulators without a U in our tests, it told rightly whether a magnet has a net moment or is an antiferromagnet in 124 of 135, missed measured ordered moments by 0.4 μB on average, and gave an order to 9 of 22 that really have none. Its competing phases and elements may have used one too. Put on one zero, their energies agreed within 0.13 meV per atom in nine of ten, but about one magnetic run in fifty ended in another state."}, "notes": ["The moments are spins alone, and a site's is that within a sphere whose radius is about 0.4 of its atom's shortest bond.", "Without a U, the gap in r²SCAN+rVV10 of a compound with moments on an open d shell can be several times too narrow."], "caution": "Some of these results are doubtful; see the notes after them.", "values": {"magnetic_order": "antiferromagnetic", "kind_of_order_is_decided_in_this_method": true, "net_moment_μB_per_formula_unit": 0.0, "site_moments_μB": {"Mn": [4.29, -4.29]}, "list_of_orders": [{"order": "the ground state's order (spins opposed in all of the Mn–Mn pairs at 4.19 Å, half at 7.24 Å and half at 9.34 Å)", "energy_meV_per_magnetic_atom": -36}, {"order": "spins opposed in none of the Mn–Mn pairs at 4.19 Å, all at 7.24 Å and all at 9.34 Å", "energy_meV_per_magnetic_atom": -0.2}, {"order": "spins opposed in none of the Mn–Mn pairs at 4.19 Å, all at 7.24 Å and none at 9.34 Å", "energy_meV_per_magnetic_atom": -0.1}, {"order": "spins opposed in none of the Mn–Mn pairs at 4.19 Å, none at 7.24 Å and all at 9.34 Å", "energy_meV_per_magnetic_atom": -0.1}, {"order": "parallel spins", "energy_meV_per_magnetic_atom": 0}]}, "structure": {"cell": {"a": 13.866, "b": 4.176, "c": 10.239, "beta": 119.54}, "sites": [["Mg", "2a", 0, 0, 0], ["Mg", "2a", 0.2008, 0, 0.8012], ["Mg", "2a", 0.399, 0, 0.597], ["Mg", "2a", 0.598, 0, 0.3986], ["Mn", "2a", 0.7988, 0, 0.1988], ["Se", "2a", 0.2016, 0, 0.0529], ["Se", "2a", 0.4003, 0, 0.8486], ["Se", "2a", 0.6, 0, 0.6503], ["Se", "2a", 0.798, 0, 0.446], ["Se", "2a", 0.9969, 0, 0.2483]], "relaxed_in": "r²SCAN+rVV10", "starting_structure": "a guess, made by putting other elements into another crystal's structure, and relaxing or resizing it with learned potentials"}, "ground_state": {"method": "r²SCAN+rVV10", "program": "dft", "energy_above_hull_meV_per_atom": 29}, "notes_on_the_results": {"notes": ["By their coarse meshes of k-points, the list's energies can be several meV off.", "Spins are opposed in all of the Mn–Mn pairs at 4.18 Å. The spins form alternating (1 1 −1) layers, 3.8 Å apart.", "This is the lowest state found from five collinear starts. The list's distances and energies, per Mn, are from rougher runs with fewer k-points, on the structure relaxed from parallel spins. With the two compared states relaxed and with the full k-points, this state lies 37 meV per Mn below parallel spins."]}}